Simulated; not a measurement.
{"film": "amorphous Ga–Zn oxide (Ga:Zn = 5:1)", "defect": "one added Cl", "series": "Added Cl atoms in amorphous Ga–Zn oxide (Ga:Zn = 5:1), from site to site", "method": "Plane-wave PAW DFT in our DFT code, at the one k-point (¼, ¼, ¼) and at the film's own fixed lattice. r²SCAN found the structures, with the middle of a smooth cutoff at 330 eV in the searches and then at 540 eV. HSE06, DD-PBE0 and HISS are single points at those structures, at 510 eV. DD-PBE0 has 1/ε∞ = 0.309 of exact exchange, by the film's calculated ε∞, and HISS is a double range-separated hybrid. An even number of electrons was relaxed without spin, and then tested for a lower magnetic state in r²SCAN, but not in the hybrids. \"HSE06, relaxed\" is no single point, but has each structure converged again in HSE06. At each charge DFT relaxed starting structures about the site. Where a first round of those gave a form of the wanted sort, with an even number of electrons, a learned potential proposed more. The lowest form of that sort was taken, which needn't be the lowest in the cell. Where hops were searched, it then settled, step by step, into any lower minimum that it reaches with its charge kept, either over less than 0.2 eV or, if that minimum is no hop away, by a way no higher than its lowest hop. The film wasn't annealed about it. Only the ion Cl⁻ was searched, between the film's atoms or in the place of an O that it pushes out. The first starts lay within about 3.5 Å of the chosen O, and were followed wherever they relaxed to. A hop moves the defect by over 1.5 Å, or changes which anions are bonded to each other. It keeps its charge all the way, and in r²SCAN has a barrier back of at least 0.15 eV. Ways on which the charge leaves for a band weren't aimed at, and don't count. A move of under 2.5 Å counts only if the ion both loses a metal and gains one. Changing places with an O was hardly searched. A hop may only cross the void that it's in, and leaving that can take several times as much, so the lowest doesn't show how mobile it is. A hop's barrier is r²SCAN's highest saddle over the start, with no zero-point energy or correction for images. Where it has several, those within 0.1 eV of that one were tested too, and some lower ones, as where its prefactor is large. Its rate adds the waiting time over any of them that lengthens the wait by a quarter or more in some method. An untested one may still be the slowest. A rate is along that one way, and counts no time in any minimum but the start. A hop's end may fall further. A single hop may be undone, so these aren't the activation energies of diffusion. Climbing-image nudged elastic bands (NEBs) ran towards the likeliest neighbouring minima. A saddle was sought at each hump, and any that converged was relaxed down both sides, until saddles, or NEBs with no hump, joined the two ends, or a few rounds had run. The lowest hops found are given, with each sort of end in turn. Rates are from harmonic transition-state theory with quantum modes and no thermal expansion, times Skodje and Truhlar's tunnelling factor for a parabolic barrier. A prefactor is one saddle's rate divided by exp(−barrier/kT), so it includes the zero-point energy, which the barrier leaves out. Every method's rate has r²SCAN's prefactor, in which any other mode within 15 cm⁻¹ of zero counts as 15. The modes are the whole cell's, at the lower cutoff. Structures and charges are r²SCAN's. A way that was still unjoined after a few rounds of NEBs was dropped, unless those put it under every joined hop, in which case more were run. In, Ga and Zn count as bonded to O, F or N within 2.65, 2.35 and 2.5 Å, and to Cl within 0.35 more. Two anions are bonded within 2.1 Å, or 2.3 with Cl. A metal's count of O leaves out an added O₂. Its bond to O is broken or made if it passes that length by 0.15 Å on both sides.", "film's_making": "The film is modelled by 8 cubic, periodic and stoichiometric cells of 174 atoms, with no surface and no hydrogen of their own. A learned potential cooled each from a melt, at 10 K/ps from 1,900 to 700 K, at no pressure. r²SCAN relaxed the cells to zero pressure, though a cube keeps a shear stress of about 1 GPa, and aged them: it put a vacancy (neutral, and +2) or a proton at each O, or a hydride beside each metal atom, relaxed, undid that and relaxed again, and kept any form that was over 0.04 eV lower with no O–O or metal–metal bond. A wider search can still find lower ones. A sputtered or ALD film isn't made so, and its structure may differ.", "known_errors": "At 14 sites of seven such defects in two compositions, r²SCAN's search was repeated with about twice the starts and paths. Two, of F and Cl in an O's place, found lower starts and hadn't ended. Of the others' 14 lowest barriers, eight stayed within 0.05 eV, and six fell, by 3 to 23%, so a lower hop is often missed. Converged again in cells four times as large, in r²SCAN at the lower cutoff, 13 barriers moved by 0.06 eV (root mean square; 4% of their mean), and one of them by about 20%. Another, which moves 26 atoms, didn't converge there. At the same structures, 94 r²SCAN barriers, none of them O₂'s, differed in VASP by 0.05 eV (root mean square; 4% of their mean), and the oxide ion's by 9%. Against the RPA at the same structures, 131 barriers of F, Cl, N₂ and the oxide ion differed by 8% in r²SCAN, 4% in HSE06, 5% in DD-PBE0 and 14% in HISS (root mean squares, over their mean of 1.3 eV). These defects' prefactors weren't tested, and nor was the harmonic approximation.", "lab_check": "We know of no measured barrier or rate that is surely this defect's, so these values are unchecked.", "cell": {"atoms": "Ga60 Zn12 O102", "side_Å": 12.78, "film's_density_g/cm³": 5.2}, "site": "cell 6, site 113, an O that was chosen at random, apart from its cell's others", "charges": [{"charge": "−1", "start": {"it_is": "a chloride ion", "its_anions": [{"atom": "Cl", "its_metals_(and_how_many_O_each_has)": "Ga at 2.42 Å (4 O), Zn at 2.52 Å (4 O)", "Bader_charge_e": -0.68}]}, "search": "21 relaxations at neighbouring places, 18 NEBs and 15 saddles, some of which may be the same", "hops": [{"hop": "Cl moves to another place", "its_move_Å": 2.1, "its_metals": {"kept": "Ga", "lost": "Zn", "gained": "Zn"}, "saddles_on_the_way": 2, "film's_change": {"furthest_move": "Cl by 2.10 Å", "move_over_0.5_Å": "1 Cl and 5 O", "bonds_broken": "1 Zn–O", "bonds_made": "2 Ga–O and 1 Zn–O"}, "saddle": {"its_unstable_mode_moves_most": "Cl", "its_anions": [{"atom": "Cl", "its_metals_(and_how_many_O_each_has)": "Ga at 2.29 Å (4 O), Zn at 2.69 Å (4 O), Zn at 2.80 Å (4 O)", "Bader_charge_e": -0.66}], "atoms_within_3.5_Å_of_the_moving_Cl_xyz": "Cl 0.00 0.00 0.00; Ga 1.01 2.05 0.19; Zn 0.44 -2.19 1.50; Ga -1.87 -1.64 -1.10; O -1.32 -2.36 0.51; Zn 2.55 -0.97 -0.64; O 2.63 1.07 -0.37; O -0.78 2.80 0.53; O -1.03 -1.02 -2.61; O 2.30 -1.61 1.19; O 1.81 1.83 1.86; O -1.20 1.99 -2.20; Ga -1.82 2.13 1.87; O -3.19 -0.33 -1.33; Zn 1.96 0.17 2.88", "imaginary_wavenumber_cm⁻¹": 96}, "end": {"it_is": "a chloride ion", "its_anions": [{"atom": "Cl", "its_metals_(and_how_many_O_each_has)": "Zn at 2.27 Å (3 O), Ga at 2.29 Å (4 O)", "Bader_charge_e": -0.62}]}, "end_over_the_start_eV": {"r²SCAN": 0.43, "HSE06": 0.31, "DD-PBE0": 0.23, "HISS": 0.13, "HSE06, relaxed": 0.3}, "barrier_eV": {"r²SCAN": 0.92, "HSE06": 0.89, "DD-PBE0": 0.87, "HISS": 0.88, "HSE06, relaxed": 0.88}, "barrier's_range_across_methods": {"eV": 0.05, "percent_of_their_mean": 5}, "zero-point_change_eV": 0.03, "other_saddles_that_slow_it": [{"over_r²SCAN's_highest_eV": {"r²SCAN": -0.04, "HSE06": -0.1, "DD-PBE0": -0.13, "HISS": -0.21}, "imaginary_wavenumber_cm⁻¹": 87, "zero-point_change_eV": 0.06, "prefactor_THz": {"100 °C": 0.3, "250 °C": 0.43, "400 °C": 0.5}}], "rates": {"100 °C": {"prefactor_THz": 0.7, "log10_of_the_rate_per_second": {"r²SCAN": -0.8, "HSE06": -0.2, "DD-PBE0": 0.0, "HISS": -0.1, "HSE06, relaxed": -0.1}, "range_in_decades": 0.8}, "250 °C": {"prefactor_THz": 0.82, "log10_of_the_rate_per_second": {"r²SCAN": 2.8, "HSE06": 3.2, "DD-PBE0": 3.5, "HISS": 3.4, "HSE06, relaxed": 3.3}, "range_in_decades": 0.7}, "400 °C": {"prefactor_THz": 0.87, "log10_of_the_rate_per_second": {"r²SCAN": 4.8, "HSE06": 5.1, "DD-PBE0": 5.3, "HISS": 5.3, "HSE06, relaxed": 5.2}, "range_in_decades": 0.6}}, "notes": ["Its rates count the other saddle given too, while the barrier and the prefactor beside them are those of r²SCAN's highest alone. A height over it is from single points at both saddles, as the search left them, with spin tested only at a narrow gap. Relaxed HSE06 takes HSE06's."]}, {"hop": "Cl moves to another place", "its_move_Å": 2.06, "its_metals": {"kept": "none", "lost": "GaZn", "gained": "Ga2"}, "saddles_on_the_way": 1, "film's_change": {"furthest_move": "Cl by 2.06 Å", "move_over_0.5_Å": "1 Cl, 6 O and 1 Ga", "bonds_broken": "3 Ga–O and 1 Zn–O", "bonds_made": "2 Ga–O and 1 Zn–O"}, "saddle": {"its_unstable_mode_moves_most": "O", "its_anions": [{"atom": "Cl", "its_metals_(and_how_many_O_each_has)": "Ga at 2.34 Å (4 O), Ga at 2.51 Å (4 O)", "Bader_charge_e": -0.69}], "moving_O's_metals": "Ga at 1.78 Å (4 O), Zn at 1.86 Å (4 O)", "atoms_within_3.5_Å_of_the_moving_O_xyz": "O 0.00 0.00 0.00; Ga -0.13 1.34 1.16; Zn 1.09 -1.46 0.39; O 1.19 2.43 0.33; O 2.66 -0.55 -0.55; Ga 2.49 1.25 -0.27; O 1.01 0.94 2.59; O -2.25 -1.44 -1.36; O -2.38 1.61 -0.99; Cl -2.80 -0.16 1.50; Ga -1.11 2.00 -2.29; O 1.19 -2.08 2.29; O -1.61 2.44 1.68; O -0.39 0.65 -3.32; O 0.50 -2.02 -2.72", "imaginary_wavenumber_cm⁻¹": 75}, "end": {"it_is": "a chloride ion", "its_anions": [{"atom": "Cl", "its_metals_(and_how_many_O_each_has)": "Ga at 2.46 Å (4 O), Ga at 2.46 Å (4 O)", "Bader_charge_e": -0.69}]}, "end_over_the_start_eV": {"r²SCAN": 0.79, "HSE06": 0.76, "DD-PBE0": 0.75, "HISS": 0.72, "HSE06, relaxed": 0.76}, "barrier_eV": {"r²SCAN": 0.99, "HSE06": 0.99, "DD-PBE0": 1.0, "HISS": 1.01, "HSE06, relaxed": 1.0}, "barrier's_range_across_methods": {"eV": 0.01, "percent_of_their_mean": 1}, "zero-point_change_eV": -0.01, "rates": {"100 °C": {"prefactor_THz": 15.0, "log10_of_the_rate_per_second": {"r²SCAN": -0.2, "HSE06": -0.2, "DD-PBE0": -0.3, "HISS": -0.4, "HSE06, relaxed": -0.3}, "range_in_decades": 0.2}, "250 °C": {"prefactor_THz": 16.0, "log10_of_the_rate_per_second": {"r²SCAN": 3.6, "HSE06": 3.6, "DD-PBE0": 3.6, "HISS": 3.5, "HSE06, relaxed": 3.6}, "range_in_decades": 0.1}, "400 °C": {"prefactor_THz": 16.0, "log10_of_the_rate_per_second": {"r²SCAN": 5.8, "HSE06": 5.8, "DD-PBE0": 5.7, "HISS": 5.7, "HSE06, relaxed": 5.8}, "range_in_decades": 0.1}}}], "barriers_of_the_other_hops_that_were_found,_in_r²SCAN_at_the_lower_cutoff_eV": [1.04, 1.57, 2.47]}], "note_on_the_runs": "A run of rough relaxations has up to four, with the time of all and the steps of the longest.", "run_times": ["rough r²SCAN relaxations of a search, in our DFT code, 6 runs (175 atoms): 113 to 1,078 s each on 4 vCPUs (AMD EPYC, Intel Xeon).", "rough r²SCAN bands, with their saddles and descents, in our DFT code, 18 runs (175 atoms): 291 to 9,242 s each on 4 vCPUs (AMD EPYC, Intel Xeon).", "r²SCAN saddle search and single point, in our DFT code, 2 runs (175 atoms): 1,169 to 1,191 s each on 8 vCPUs (Intel Xeon).", "single points in HSE06, DD-PBE0, HISS, with the search for lower states, in our DFT code, 4 runs (175 atoms): 44 to 49 s each on one H100.", "HSE06 saddle search and single point, in our DFT code, 2 runs (175 atoms): 28 to 33 s each on one H100.", "r²SCAN relaxation and single point, in our DFT code, 2 runs (175 atoms): 185 to 1,116 s each on 8 vCPUs (AMD EPYC, Intel Xeon).", "HSE06 relaxation and single point, in our DFT code, 2 runs (175 atoms): 23 to 27 s each on one H100.", "the whole cell's rough r²SCAN force constants, by finite differences, in our DFT code, 4 runs (175 atoms): 181 to 205 s each on one H100.", "single points in r²SCAN, HSE06, DD-PBE0, HISS, with the search for lower states, in our DFT code, 2 runs (175 atoms): 40 to 41 s each on one H100."]}